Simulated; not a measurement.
{"series": "Clusters of 3 Sb atoms", "what_changes": "the substrate", "about": "These values are gathered from the members' own records, and the series may have further members that aren't given here. A pair of members is compared in the methods that have both. The methods disagree on it if two put it in opposite orders, each by more than any stated margin, and it's otherwise too close to tell if one is within that margin. Signs are counted likewise. A percentage is null where the mean size is within the margin. Agreement between methods doesn't show that they're right.", "quantities": [{"quantity": "heaped less flat, for the whole cluster (positive if flat is lower), in eV", "methods_and_checks": ["Slab DFT in our DFT code, on the lowest flat and heaped clusters that a search with learned potentials and DFT found. Each semilocal method relaxed those, and any hybrid's or VASP's values are single points. A positive binding is a gain. One that breaks or much stretches a bond of the slab counts as reacted, and is used only where no other was found, or where most clusters react. A cluster is heaped if an atom sits on top of others, or stands over 1.2 Å above one and clearly further from the slab, so an upright one counts. Any other is called flat, and can be tilted, puckered or even three-dimensional. Either may be a saddle. This method missed our own marks against measurements. In r²SCAN+rVV10, dimers' binding on metals had a median error of 47% (0.09 eV; always guessing the measured median gives 34%), too strong in 6 of 14, with the right sign in 10 of 11 changes over 0.1 eV. Lone atoms' binding, nearly all on metals, had a median error of 26% (0.53 eV; always guessing the measured median gives 15%), too strong in 21 of 26, with the right sign in 48 of 62 changes over 0.1 eV. Whether the flat cluster of six is the lower gave the observed wetting in 50 of 59 pairs, and wrongly said 'wets' in 9 and 'does not wet' in 0, while guessing that metals alone are wetted gets 50. No nitride, silica or passivated face was among these. The search can miss a form's lowest cluster, and the slab, its mesh or a sheet's cell can be too small. A search of twice the effort from another seed, on 25 random pairs whose surface mostly stays intact, ended over 0.1 eV lower for 8 of 129 structures and as much higher for 1 (by at most 1.2 eV, or 11% of that one's binding against free atoms). It found 6 forms that the first hadn't, and missed 3. With a denser mesh (and a metal one layer thicker) or a wider sheet, the binding per atom of 12 clusters of four against free atoms moved by at most 0.09 eV (2%). Heaped less flat moved by at most 0.11 eV (10% of its mean size), but for one case whose new search missed the lowest heap, by 2.0 eV."], "members": [{"member": "4H-SiC(0001), with one H on each top Si atom", "note": "Its own record lists doubts.", "r²SCAN+rVV10": 0.05, "PBEsol": 0.01, "rev-vdW-DF2": 0.03}, {"member": "Ir(111)", "r²SCAN+rVV10": 3.42, "RPBE": 2.91, "PBEsol": 3.23}, {"member": "Mo(110)", "r²SCAN+rVV10": 3.02, "RPBE": 2.65, "PBEsol": 2.92}, {"member": "Pt(111)", "note": "Its own record lists doubts.", "r²SCAN+rVV10": 3.07, "PBEsol": 2.88}, {"member": "Rh(111)", "note": "Its own record lists doubts.", "PBEsol": 3.15, "r²SCAN+rVV10": 3.22, "RPBE": 2.76}, {"member": "Ru(0001), with a full layer of H in fcc hollows", "note": "Its own record lists doubts.", "r²SCAN+rVV10": 1.98, "RPBE": 1.55, "PBEsol": 2.01}, {"member": "Ru(0001), with a quarter layer of O in hcp hollows (2×2)", "note": "Its own record lists doubts.", "r²SCAN+rVV10": 2.61, "RPBE": 2.11, "PBEsol": 2.59}, {"member": "Si(100)-(2×1), with one H on each dimer atom", "note": "Its flat form's atoms differ in height by 1.7 Å, so that form isn't a level layer. A reacted structure lies 0.9 eV lower in r²SCAN+rVV10. Its own record lists doubts.", "r²SCAN+rVV10": -0.06, "PBEsol": -0.11, "rev-vdW-DF2": -0.05}, {"member": "Si(111), with one CH₃ on each top Si atom", "note": "A cluster on top may be only metastable, and bindings can't be compared between metals here. Its own record lists doubts.", "r²SCAN+rVV10": 0.09, "PBEsol": 0.03, "rev-vdW-DF2": 0.08}, {"member": "Si(111), with one H on each top Si atom", "note": "A reacted structure lies 0.9 eV lower in r²SCAN+rVV10. Its own record lists doubts.", "r²SCAN+rVV10": 0.04, "PBEsol": 0.05, "rev-vdW-DF2": 0.04}, {"member": "TiN(111), with a full layer of F in the places of the next N", "note": "Its own record lists doubts.", "r²SCAN+rVV10": 0.05, "RPBE": 0.0, "PBEsol": 0.0}, {"member": "TiN(111), with a full layer of O in the places of the next N", "r²SCAN+rVV10": 1.22, "RPBE": 1.26, "PBEsol": 1.2}, {"member": "W(110)", "r²SCAN+rVV10": 3.22, "RPBE": 2.84, "PBEsol": 3.04}, {"member": "a free monolayer of MoS₂, with one top S in 16 missing", "note": "Its flat form's atoms differ in height by 1.2 Å, so that form isn't a level layer. Its own record lists doubts.", "r²SCAN+rVV10": -0.8}, {"member": "bare AlN(10-10)", "r²SCAN+rVV10": 1.33, "PBEsol": 1.43, "rev-vdW-DF2": 1.32}, {"member": "bare CoSi₂(111), ending in a Si–Co–Si trilayer", "r²SCAN+rVV10": 2.28, "RPBE": 1.94}, {"member": "bare GaAs(110)", "r²SCAN+rVV10": 0.71, "PBEsol": 0.69, "rev-vdW-DF2": 0.62}, {"member": "bare GaN(10-10)", "r²SCAN+rVV10": 1.25, "PBEsol": 1.32, "rev-vdW-DF2": 1.28}, {"member": "bare Ge(100), with buckled dimers (p(2×2))", "note": "Its own record lists doubts.", "r²SCAN+rVV10": 0.55, "PBEsol": 0.57, "rev-vdW-DF2": 0.46}, {"member": "bare InP(110)", "r²SCAN+rVV10": 0.68, "PBEsol": 0.62, "rev-vdW-DF2": 0.54}, {"member": "bare NiAl(110)", "r²SCAN+rVV10": 1.86, "RPBE": 1.5}, {"member": "bare RuAl(110)", "note": "Its own record lists doubts.", "PBEsol": 2.7, "r²SCAN+rVV10": 2.79, "RPBE": 2.34}, {"member": "bare RuO₂(110)", "note": "Its own record lists doubts.", "PBEsol": 1.3, "r²SCAN+rVV10": 1.25, "RPBE": 0.7}, {"member": "bare Si(100), with buckled dimers (p(2×2))", "note": "In PBEsol and rev-vdW-DF2 its lone adatom is another, from a wider search. Its own record lists doubts.", "r²SCAN+rVV10": 0.5, "PBEsol": 0.47, "rev-vdW-DF2": 0.48}, {"member": "bare TiC(100)", "r²SCAN+rVV10": 1.42, "RPBE": 1.1, "PBEsol": 1.49}, {"member": "bare TiN(100)", "r²SCAN+rVV10": 1.18, "PBEsol": 1.11}, {"member": "bare ZrN(100)", "note": "Its own record lists doubts.", "r²SCAN+rVV10": 1.28, "RPBE": 1.06, "PBEsol": 1.16}, {"member": "bare cubic TaN(100), distorted", "note": "In r²SCAN+rVV10 and RPBE its lone adatom is another, from a wider search. Its own record lists doubts.", "PBEsol": 1.44, "r²SCAN+rVV10": 1.58, "RPBE": 1.31}, {"member": "bare monoclinic HfO₂(-111)", "note": "In PBEsol its lone adatom is another, from a wider search.", "r²SCAN+rVV10": 1.09, "PBEsol": 0.98, "rev-vdW-DF2": 1.0}, {"member": "bare rutile TiO₂(110)", "note": "Its own record lists doubts.", "r²SCAN+rVV10": 1.12, "PBEsol": 1.03, "rev-vdW-DF2": 1.0}, {"member": "bare tetragonal W₂N(001), of the β-Mo₂N type", "note": "Its own record lists doubts.", "PBEsol": 3.1, "r²SCAN+rVV10": 3.27, "RPBE": 2.67}, {"member": "bare wurtzite ZnO(10-10)", "r²SCAN+rVV10": 0.91, "PBEsol": 0.96, "rev-vdW-DF2": 0.94}, {"member": "bare α-Al₂O₃(0001)", "note": "Its flat form's atoms differ in height by 1.0 Å, so that form isn't a level layer.", "r²SCAN+rVV10": 1.44, "PBEsol": 1.33, "rev-vdW-DF2": 1.29}, {"member": "graphene", "r²SCAN+rVV10": 0.13, "PBEsol": 0.05, "rev-vdW-DF2": 0.13}, {"member": "hydroxylated monoclinic HfO₂(-111), with 2.3 terminal OH and 2.3 bridging OH per nm²", "r²SCAN+rVV10": 0.04, "PBEsol": 0.04, "rev-vdW-DF2": 0.02}, {"member": "hydroxylated α-Al₂O₃(0001), with 15.3 bridging OH per nm²", "note": "Its flat form's atoms differ in height by 1.1 Å, so that form isn't a level layer.", "r²SCAN+rVV10": 0.52, "PBEsol": 0.54, "rev-vdW-DF2": 0.49}, {"member": "monolayer 1T-HfS₂", "note": "In PBEsol its lone adatom is another, from a wider search.", "r²SCAN+rVV10": 1.23, "PBEsol": 1.25, "rev-vdW-DF2": 1.2}, {"member": "monolayer 1T-PtSe₂", "note": "Its own record lists doubts.", "r²SCAN+rVV10": 0.81, "PBEsol": 0.79, "rev-vdW-DF2": 0.79}, {"member": "monolayer 1T-SnS₂", "r²SCAN+rVV10": 1.01, "PBEsol": 1.01, "rev-vdW-DF2": 0.93}, {"member": "monolayer MoS₂", "r²SCAN+rVV10": 1.2, "PBEsol": 1.08, "rev-vdW-DF2": 1.09}, {"member": "monolayer MoTe₂", "r²SCAN+rVV10": 0.29}, {"member": "monolayer WSe₂", "note": "Its own record lists doubts.", "r²SCAN+rVV10": 0.2}, {"member": "monolayer h-BN", "r²SCAN+rVV10": 0.13, "PBEsol": 0.06, "rev-vdW-DF2": 0.13}, {"member": "α-cristobalite SiO₂(101) with 2.4 OSiMe₃ and 2.4 OH per nm²", "note": "Its flat form's atoms differ in height by 1.6 Å, so that form isn't a level layer. Its heaped form reaches 2.2 Å deeper than the flat one, into the surface or a hollow of it, and so isn't a mound on top. Its own record lists doubts.", "r²SCAN+rVV10": -0.11, "PBEsol": 0.02, "rev-vdW-DF2": -0.08}, {"member": "α-cristobalite SiO₂(101) with 4.9 F per nm²", "r²SCAN+rVV10": 0.03, "PBEsol": 0.0, "rev-vdW-DF2": 0.03}, {"member": "α-cristobalite SiO₂(101) with 4.9 single silanols per nm²", "note": "Its flat form's atoms differ in height by 1.0 Å, so that form isn't a level layer.", "r²SCAN+rVV10": 0.1, "PBEsol": 0.06, "rev-vdW-DF2": 0.08}, {"member": "β-Si₃N₄(10-10) with 4.5 NH₂ and 4.5 NH per nm²", "note": "Its own record lists doubts.", "r²SCAN+rVV10": -0.08, "PBEsol": -0.11, "rev-vdW-DF2": -0.05}, {"member": "θ-TaN(0001), with a full layer of NH in the places of the next N", "note": "Its flat form's atoms differ in height by 1.2 Å, so that form isn't a level layer. Its own record lists doubts.", "PBEsol": 0.43, "r²SCAN+rVV10": 0.35}], "agreement": {"margin": 0.05, "PBEsol against r²SCAN+rVV10": {"on_each_member's_sign": {"agree": 35, "disagree": 0, "too_close_to_tell": 8}, "on_each_pair's_order": {"agree": 817, "disagree": 1, "too_close_to_tell": 85}, "mean_difference": -0.04, "mean_absolute_difference_as_percent_of_the_mean_size": 6.0, "mean_absolute_difference_in_changes_between_members_as_percent_of_their_mean_size": 7.5}, "rev-vdW-DF2 against r²SCAN+rVV10": {"on_each_member's_sign": {"agree": 20, "disagree": 0, "too_close_to_tell": 6}, "on_each_pair's_order": {"agree": 290, "disagree": 0, "too_close_to_tell": 35}, "mean_difference": -0.0354, "mean_absolute_difference_as_percent_of_the_mean_size": 7.8, "mean_absolute_difference_in_changes_between_members_as_percent_of_their_mean_size": 10.1}, "RPBE against r²SCAN+rVV10": {"on_each_member's_sign": {"agree": 15, "disagree": 0, "too_close_to_tell": 1}, "on_each_pair's_order": {"agree": 109, "disagree": 2, "too_close_to_tell": 9}, "mean_difference": -0.361, "mean_absolute_difference_as_percent_of_the_mean_size": 17.0, "mean_absolute_difference_in_changes_between_members_as_percent_of_their_mean_size": 17.0}}}, {"quantity": "binding per atom, against lone adatoms, in eV", "methods_and_checks": ["Slab DFT in our DFT code, on the lowest flat and heaped clusters that a search with learned potentials and DFT found. Each semilocal method relaxed those, and any hybrid's or VASP's values are single points. A positive binding is a gain. One that breaks or much stretches a bond of the slab counts as reacted, and is used only where no other was found, or where most clusters react. A cluster is heaped if an atom sits on top of others, or stands over 1.2 Å above one and clearly further from the slab, so an upright one counts. Any other is called flat, and can be tilted, puckered or even three-dimensional. Either may be a saddle. This method missed our own marks against measurements. In r²SCAN+rVV10, dimers' binding on metals had a median error of 47% (0.09 eV; always guessing the measured median gives 34%), too strong in 6 of 14, with the right sign in 10 of 11 changes over 0.1 eV. Lone atoms' binding, nearly all on metals, had a median error of 26% (0.53 eV; always guessing the measured median gives 15%), too strong in 21 of 26, with the right sign in 48 of 62 changes over 0.1 eV. Whether the flat cluster of six is the lower gave the observed wetting in 50 of 59 pairs, and wrongly said 'wets' in 9 and 'does not wet' in 0, while guessing that metals alone are wetted gets 50. No nitride, silica or passivated face was among these. The search can miss a form's lowest cluster, and the slab, its mesh or a sheet's cell can be too small. A search of twice the effort from another seed, on 25 random pairs whose surface mostly stays intact, ended over 0.1 eV lower for 8 of 129 structures and as much higher for 1 (by at most 1.2 eV, or 11% of that one's binding against free atoms). It found 6 forms that the first hadn't, and missed 3. With a denser mesh (and a metal one layer thicker) or a wider sheet, the binding per atom of 12 clusters of four against free atoms moved by at most 0.09 eV (2%). Heaped less flat moved by at most 0.11 eV (10% of its mean size), but for one case whose new search missed the lowest heap, by 2.0 eV."], "members": [{"member": "4H-SiC(0001), with one H on each top Si atom", "note": "Its own record lists doubts.", "r²SCAN+rVV10": 1.72, "PBEsol": 2.02, "rev-vdW-DF2": 1.86}, {"member": "Ag(111)", "r²SCAN+rVV10": 0.42, "RPBE": 0.43, "PBEsol": 0.44}, {"member": "Al(111)", "r²SCAN+rVV10": -0.17, "RPBE": -0.18, "PBEsol": -0.12}, {"member": "Co(0001)", "note": "In r²SCAN+rVV10 its lone adatom is another, from a wider search. Its own record lists doubts.", "RPBE": 0.12, "r²SCAN+rVV10": 0.06}, {"member": "Cu(100)", "r²SCAN+rVV10": 0.01, "PBEsol": 0.04}, {"member": "Cu(111)", "r²SCAN+rVV10": 0.25, "RPBE": 0.25, "PBEsol": 0.3}, {"member": "Ir(111)", "r²SCAN+rVV10": -0.09, "RPBE": -0.09, "PBEsol": -0.08}, {"member": "Mo(110)", "r²SCAN+rVV10": -0.16, "RPBE": -0.15, "PBEsol": -0.11}, {"member": "Mo(110), with half a layer of O in threefold hollows (2×1)", "note": "The surface reacts, and a lower structure may well have been missed.", "r²SCAN+rVV10": 0.42, "RPBE": 0.42, "PBEsol": 0.44}, {"member": "Pt(111)", "note": "Its own record lists doubts.", "r²SCAN+rVV10": -0.33, "PBEsol": -0.29}, {"member": "Rh(111)", "note": "Its own record lists doubts.", "PBEsol": -0.01, "r²SCAN+rVV10": -0.02, "RPBE": -0.03}, {"member": "Ru(0001)", "r²SCAN+rVV10": 0.04, "RPBE": 0.03, "PBEsol": 0.07}, {"member": "Ru(0001), with a full layer of H in fcc hollows", "note": "The lone adatom has pushed an H beneath the metal's top layer. So a binding against lone adatoms counts that gain for every one of them, and doesn't say how atoms bind when they meet on the intact surface. Its own record lists doubts.", "r²SCAN+rVV10": -0.07, "RPBE": -0.07, "PBEsol": -0.04}, {"member": "Ru(0001), with a quarter layer of O in hcp hollows (2×2)", "note": "Its own record lists doubts.", "r²SCAN+rVV10": -0.05, "RPBE": -0.1, "PBEsol": -0.02}, {"member": "Si(100)-(2×1), with one H on each dimer atom", "note": "Its flat form's atoms differ in height by 1.7 Å, so that form isn't a level layer. A reacted structure lies 0.9 eV lower in r²SCAN+rVV10. Its own record lists doubts.", "r²SCAN+rVV10": 1.65, "PBEsol": 1.31, "rev-vdW-DF2": 1.55}, {"member": "Si(111), with one CH₃ on each top Si atom", "note": "A cluster on top may be only metastable, and bindings can't be compared between metals here. Its own record lists doubts.", "r²SCAN+rVV10": 1.71, "PBEsol": 2.03, "rev-vdW-DF2": 1.86}, {"member": "Si(111), with one H on each top Si atom", "note": "A reacted structure lies 0.9 eV lower in r²SCAN+rVV10. Its own record lists doubts.", "r²SCAN+rVV10": 1.71, "PBEsol": 1.99, "rev-vdW-DF2": 1.84}, {"member": "Ta(110)", "r²SCAN+rVV10": -0.01, "RPBE": -0.03, "PBEsol": 0.03}, {"member": "Ti(0001)", "note": "Its own record lists doubts.", "PBEsol": 0.0, "RPBE": -0.06}, {"member": "TiN(111), with a full layer of F in the places of the next N", "note": "Its own record lists doubts.", "r²SCAN+rVV10": 1.72, "RPBE": 1.64, "PBEsol": 2.04}, {"member": "TiN(111), with a full layer of NH in the places of the next N", "note": "In RPBE a structure is from another search. Its own record lists doubts.", "r²SCAN+rVV10": 1.54, "PBEsol": 1.16}, {"member": "TiN(111), with a full layer of O in the places of the next N", "r²SCAN+rVV10": 1.58, "RPBE": 1.58, "PBEsol": 1.45}, {"member": "W(110)", "r²SCAN+rVV10": -0.17, "RPBE": -0.16, "PBEsol": -0.13}, {"member": "W(110), with half a layer of O in threefold hollows (2×1)", "note": "Its own record lists doubts.", "r²SCAN+rVV10": -0.06, "RPBE": -0.05, "PBEsol": -0.03}, {"member": "a free monolayer of MoS₂, with one top S in 16 missing", "note": "The lone adatom sits in the cell's one vacancy, so a binding against lone adatoms or smaller clusters sets one cluster on one vacancy against parts that each have their own. It's far weaker than the binding of an atom that arrives over the perfect sheet, and a negative value doesn't mean that the atoms repel. Its flat form's atoms differ in height by 1.2 Å, so that form isn't a level layer. Its own record lists doubts.", "r²SCAN+rVV10": -0.81, "PBEsol": -0.91, "rev-vdW-DF2": -0.79}, {"member": "bare AlN(10-10)", "r²SCAN+rVV10": 0.7, "PBEsol": 0.82, "rev-vdW-DF2": 0.73}, {"member": "bare C54-TiSi₂(001)", "note": "The surface reacts, and a lower structure may well have been missed.", "r²SCAN+rVV10": -0.41, "RPBE": -0.32, "PBEsol": -0.3}, {"member": "bare CoSi₂(111), ending in a Si–Co–Si trilayer", "r²SCAN+rVV10": -0.17, "RPBE": -0.15}, {"member": "bare GaAs(110)", "r²SCAN+rVV10": 0.62, "PBEsol": 0.55, "rev-vdW-DF2": 0.52}, {"member": "bare GaN(10-10)", "r²SCAN+rVV10": 0.65, "PBEsol": 0.79, "rev-vdW-DF2": 0.68}, {"member": "bare Ge(100), with buckled dimers (p(2×2))", "note": "Its own record lists doubts.", "r²SCAN+rVV10": 0.4, "PBEsol": 0.39, "rev-vdW-DF2": 0.23}, {"member": "bare InP(110)", "r²SCAN+rVV10": 0.56, "PBEsol": 0.56, "rev-vdW-DF2": 0.5}, {"member": "bare MgO(100)", "note": "Its flat form's atoms differ in height by 0.9 Å, so that form isn't a level layer.", "r²SCAN+rVV10": 1.46, "PBEsol": 1.6, "rev-vdW-DF2": 1.53}, {"member": "bare NiAl(110)", "r²SCAN+rVV10": 0.08, "RPBE": 0.07}, {"member": "bare NiSi(010), in the setting Pnma, whose b is the shortest axis", "note": "In RPBE its lone adatom is another, from a wider search. The surface reacts, and a lower structure may well have been missed.", "r²SCAN+rVV10": -0.13, "RPBE": -0.17}, {"member": "bare RuAl(110)", "note": "Its own record lists doubts.", "PBEsol": 0.02, "r²SCAN+rVV10": 0.0, "RPBE": 0.0}, {"member": "bare RuO₂(110)", "note": "Its own record lists doubts.", "PBEsol": 0.41, "r²SCAN+rVV10": 0.38, "RPBE": 0.44}, {"member": "bare Si(100), with buckled dimers (p(2×2))", "note": "In PBEsol and rev-vdW-DF2 its lone adatom is another, from a wider search. Its own record lists doubts.", "r²SCAN+rVV10": 0.32, "PBEsol": 0.22, "rev-vdW-DF2": 0.38}, {"member": "bare TaC(100)", "r²SCAN+rVV10": -0.3, "RPBE": -0.26, "PBEsol": -0.22}, {"member": "bare TiC(100)", "r²SCAN+rVV10": 0.53, "RPBE": 0.49, "PBEsol": 0.5}, {"member": "bare TiN(100)", "r²SCAN+rVV10": 0.14, "RPBE": 0.36, "PBEsol": 0.14}, {"member": "bare TiN(111), ending in Ti", "note": "Its own record lists doubts.", "PBEsol": 0.06, "r²SCAN+rVV10": 0.02, "RPBE": 0.03}, {"member": "bare WC(0001), ending in W", "r²SCAN+rVV10": 0.05, "RPBE": 0.06, "PBEsol": 0.09}, {"member": "bare ZrN(100)", "note": "Its own record lists doubts.", "r²SCAN+rVV10": -0.21, "RPBE": 0.04, "PBEsol": -0.2}, {"member": "bare cubic TaN(100), distorted", "note": "In r²SCAN+rVV10 and RPBE its lone adatom is another, from a wider search. Its own record lists doubts.", "PBEsol": 0.3, "r²SCAN+rVV10": 0.31, "RPBE": 0.41}, {"member": "bare monoclinic HfO₂(-111)", "note": "In PBEsol its lone adatom is another, from a wider search.", "r²SCAN+rVV10": 1.21, "PBEsol": 1.26, "rev-vdW-DF2": 1.25}, {"member": "bare rutile TiO₂(110)", "note": "Its own record lists doubts.", "r²SCAN+rVV10": 1.09, "PBEsol": 1.02, "rev-vdW-DF2": 0.96}, {"member": "bare tetragonal W₂N(001), of the β-Mo₂N type", "note": "Its own record lists doubts.", "PBEsol": -0.81, "r²SCAN+rVV10": -0.82, "RPBE": -0.75}, {"member": "bare wurtzite ZnO(10-10)", "r²SCAN+rVV10": 0.83, "PBEsol": 0.97, "rev-vdW-DF2": 0.83}, {"member": "bare α-Al₂O₃(0001)", "note": "Its flat form's atoms differ in height by 1.0 Å, so that form isn't a level layer.", "r²SCAN+rVV10": 1.28, "PBEsol": 1.42, "rev-vdW-DF2": 1.26}, {"member": "bare β-Mo₂N(001)", "note": "Its own record lists doubts.", "PBEsol": -0.61, "r²SCAN+rVV10": -0.65, "RPBE": -0.59}, {"member": "bare θ-TaN(0001), ending in Ta", "note": "Its own record lists doubts.", "PBEsol": -0.11, "r²SCAN+rVV10": -0.1, "RPBE": -0.15}, {"member": "graphene", "r²SCAN+rVV10": 1.72, "PBEsol": 2.04, "rev-vdW-DF2": 1.87}, {"member": "hydroxylated monoclinic HfO₂(-111), with 2.3 terminal OH and 2.3 bridging OH per nm²", "r²SCAN+rVV10": 1.29, "PBEsol": 1.48, "rev-vdW-DF2": 1.33}, {"member": "hydroxylated α-Al₂O₃(0001), with 15.3 bridging OH per nm²", "note": "Its flat form's atoms differ in height by 1.1 Å, so that form isn't a level layer.", "r²SCAN+rVV10": 1.6, "PBEsol": 1.69, "rev-vdW-DF2": 1.59}, {"member": "monolayer 1T-HfS₂", "note": "In PBEsol its lone adatom is another, from a wider search.", "r²SCAN+rVV10": 1.57, "PBEsol": 1.43, "rev-vdW-DF2": 1.53}, {"member": "monolayer 1T-PtSe₂", "note": "Its own record lists doubts.", "r²SCAN+rVV10": 1.41, "PBEsol": 1.46, "rev-vdW-DF2": 1.42}, {"member": "monolayer 1T-SnS₂", "r²SCAN+rVV10": 1.28, "PBEsol": 0.92, "rev-vdW-DF2": 0.88}, {"member": "monolayer MoSe₂", "note": "In PBEsol its lone adatom is another, from a wider search. Its own record lists doubts.", "r²SCAN+rVV10": 1.68, "PBEsol": 1.87, "rev-vdW-DF2": 1.8}, {"member": "monolayer MoS₂", "r²SCAN+rVV10": 1.67, "PBEsol": 1.72, "rev-vdW-DF2": 1.63}, {"member": "monolayer MoTe₂", "r²SCAN+rVV10": 1.56, "PBEsol": 1.64, "rev-vdW-DF2": 1.57}, {"member": "monolayer WSe₂", "note": "Its own record lists doubts.", "r²SCAN+rVV10": 1.68, "PBEsol": 1.93, "rev-vdW-DF2": 1.8}, {"member": "monolayer WS₂", "note": "Its own record lists doubts.", "r²SCAN+rVV10": 1.69, "PBEsol": 1.96, "rev-vdW-DF2": 1.81}, {"member": "monolayer h-BN", "r²SCAN+rVV10": 1.72, "PBEsol": 2.04, "rev-vdW-DF2": 1.87}, {"member": "α-cristobalite SiO₂(101) with 2.4 OSiMe₃ and 2.4 OH per nm²", "note": "In r²SCAN+rVV10 the lone adatom has sunk into the surface, while 2 of the 3 atoms of the cluster that the energies use lie over 1.5 Å higher. So its bindings against lone adatoms include the cost of bringing those up, and don't say how atoms bind when they meet on top of the surface. Its flat form's atoms differ in height by 1.6 Å, so that form isn't a level layer. Its heaped form reaches 2.2 Å deeper than the flat one, into the surface or a hollow of it, and so isn't a mound on top. Its own record lists doubts.", "r²SCAN+rVV10": 1.65, "PBEsol": 2.06, "rev-vdW-DF2": 1.79}, {"member": "α-cristobalite SiO₂(101) with 4.9 F per nm²", "r²SCAN+rVV10": 1.69, "PBEsol": 2.03, "rev-vdW-DF2": 1.84}, {"member": "α-cristobalite SiO₂(101) with 4.9 single silanols per nm²", "note": "Its flat form's atoms differ in height by 1.0 Å, so that form isn't a level layer.", "r²SCAN+rVV10": 1.71, "PBEsol": 2.07, "rev-vdW-DF2": 1.86}, {"member": "β-Si₃N₄(10-10) with 4.5 NH₂ and 4.5 NH per nm²", "note": "Its own record lists doubts.", "r²SCAN+rVV10": 1.73, "PBEsol": 1.81, "rev-vdW-DF2": 1.71}, {"member": "θ-TaN(0001), with a full layer of NH in the places of the next N", "note": "Its flat form's atoms differ in height by 1.2 Å, so that form isn't a level layer. Its own record lists doubts.", "PBEsol": 1.14, "r²SCAN+rVV10": 1.17}], "agreement": {"margin": 0.04, "PBEsol against r²SCAN+rVV10": {"on_each_member's_sign": {"agree": 55, "disagree": 0, "too_close_to_tell": 9}, "on_each_pair's_order": {"agree": 1823, "disagree": 25, "too_close_to_tell": 168}, "mean_difference": 0.063, "mean_absolute_difference_as_percent_of_the_mean_size": 13.9, "mean_absolute_difference_in_changes_between_members_as_percent_of_their_mean_size": 18.0}, "RPBE against r²SCAN+rVV10": {"on_each_member's_sign": {"agree": 26, "disagree": 0, "too_close_to_tell": 6}, "on_each_pair's_order": {"agree": 424, "disagree": 10, "too_close_to_tell": 62}, "mean_difference": 0.0222, "mean_absolute_difference_as_percent_of_the_mean_size": 14.1, "mean_absolute_difference_in_changes_between_members_as_percent_of_their_mean_size": 14.0}, "rev-vdW-DF2 against r²SCAN+rVV10": {"on_each_member's_sign": {"agree": 32, "disagree": 0}, "on_each_pair's_order": {"agree": 403, "disagree": 6, "too_close_to_tell": 87}, "mean_difference": 0.0231, "mean_absolute_difference_as_percent_of_the_mean_size": 6.9, "mean_absolute_difference_in_changes_between_members_as_percent_of_their_mean_size": 21.5}}}]}